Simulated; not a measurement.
{"title": "Diffusion of V through HfB₂, as an interstitial", "series": ["Guests in HfB₂, between the sites", "V in conducting borides, oxides and phosphides, between the sites"], "method": "Plane-wave PAW DFT in our DFT code, in a neutral periodic cell of the ideal crystal, of fixed size, at 0 K, with no zero-point energy or spin–orbit coupling. The learned potential PET-OMat-S 1.0 proposed starting structures, and gives none of the values. r²SCAN relaxed them with quicker settings: a 2×2×2 k-mesh, a smearing of 0.2 eV, coarser grids, larger cores for a host's late metals, and plane waves that fade out around 390 eV. r²SCAN's energies are single points at those structures, on a 5×5×5 mesh (interpolated from a coarser one) with that cutoff at 390 eV and a search for lower electronic and magnetic states, and are extrapolated from a smearing of 0.1 eV to none. PBEsol, RPBE and optB86b-vdW gave single points on the coarse mesh, with spin only where r²SCAN has moments and with those structures stretched to each one's own lattice, and take r²SCAN's correction for the mesh.", "search": "The potential found 18 forms and tried 78 paths between them. r²SCAN then made 22 relaxations, screened the saddles that could matter by single points, and made 7 climbing-image elastic bands, from bent starts. No saddle's vibrations were calculated. The search lets the guest push out a host atom that stays near, but adds no other defect to the ideal crystal. This is diffusion through the perfect lattice, while in a real film grain boundaries are often much faster.", "definitions": "The migration barrier is the highest saddle of the lowest path found on which the guest can travel without end, over the defect's lowest form. The highest saddle over the guest's own element is the solution energy plus the barrier. The guest comes from body-centred cubic V. A relaxation volume is by how much the defect would swell the crystal at a fixed shape (which the bulk modulus also assumes), and directions are on the conventional cell's three axes.", "known_errors": "Interstitials' barriers in compounds haven't been checked against measurements. In tests, a final mesh 1.6 times as dense moved 9 barriers by 0.01 eV on average (0.4% of their size, and 0.03 eV at most), and 21 vacancies' formation energies by 0.03 eV on average (1.4% of their size, and 0.13 eV at most). Cells of twice the size moved 14 barriers by 0.09 eV on average (3.0% of their size, and 0.39 eV at most), and 12 vacancies' formation energies by 0.07 eV on average (2.3% of their size, and 0.29 eV at most). VASP in our DFT code's place moved 7 barriers by 0.01 eV on average (0.3% of their size, and 0.02 eV at most), and 4 vacancies' formation energies by 0.01 eV on average (0.3% of their size, and 0.02 eV at most). The search can miss a lower path or form. Of 53 routes that a test searched again, twice as hard and with other potentials, 4 ended with a saddle or a resting form over 0.1 eV lower, and 2 with one that much higher, by up to 23% of the barrier. ", "host": {"name": "HfB₂", "structure": "AlB₂ type", "space_group": "P6/mmm (191)", "r²SCAN lattice constants, Å": [3.137, 3.137, 3.479], "r²SCAN bulk modulus, GPa": 258, "supercell": "192 sites, at least 12.55 Å from their images", "formation energy, eV per atom": {"r²SCAN": -1.07, "PBEsol": -1.08, "RPBE": -0.98, "optB86b-vdW": -1.04}, "r²SCAN mean Bader charges, e": {"Hf": 1.7, "B": -0.85}, "r²SCAN chemical potentials, in eV from the pure elements'": {"Hf-rich": {"Hf": 0.0, "B": -1.6}, "B-rich": {"Hf": -3.21, "B": 0.0}}}, "values": {"migration barrier, eV": {"r²SCAN": 1.39, "PBEsol": 1.05, "RPBE": 1.6, "optB86b-vdW": 1.26}, "solution energy, eV": {"r²SCAN": 10.99, "PBEsol": 11.12, "RPBE": 10.47, "optB86b-vdW": 10.76}, "highest saddle over the guest's own element, eV": {"r²SCAN": 12.38, "PBEsol": 12.16, "RPBE": 12.07, "optB86b-vdW": 12.02}, "directions": "That barrier is for travel within the (0 0 1) plane or any equivalent.", "migration barrier in all three dimensions, eV": {"r²SCAN": 1.41, "PBEsol": 1.16, "RPBE": 1.62, "optB86b-vdW": 1.32}, "with the guest never resting on a host atom's site": {"lowest such form over the lowest of all, eV": {"r²SCAN": 0.5, "PBEsol": 0.39, "RPBE": 0.71, "optB86b-vdW": 0.51}, "migration barrier from that form, eV": {"r²SCAN": 0.88, "PBEsol": 0.66, "RPBE": 0.9, "optB86b-vdW": 0.75}}, "agreement": "r²SCAN, PBEsol, RPBE and optB86b-vdW put the migration barrier from 1.05 to 1.60 eV, a spread of 40% of r²SCAN's value."}, "rates": {"about": "Each is log₁₀ of a rate in s⁻¹, as ν exp(−E/kT) with that functional's energy. ν is 6.3 THz, the frequency in a sine-shaped well of the limiting hop's r²SCAN height, length and mass. That leaves out the entropy and the number of equivalent hops, which can add two or more decades, and an error of 0.1 eV is 0.75 decades at 400 °C.", "one interstitial's passages over the highest saddle": {"100 °C": {"r²SCAN": -5.9, "PBEsol": -1.3, "RPBE": -8.8, "optB86b-vdW": -4.2}, "400 °C": {"r²SCAN": 2.4, "PBEsol": 5.0, "RPBE": 0.8, "optB86b-vdW": 3.4}, "800 °C": {"r²SCAN": 6.3, "PBEsol": 7.9, "RPBE": 5.3, "optB86b-vdW": 6.9}}}, "the lowest form, in r²SCAN": {"form": "The guest is on a site of B, 0.19 Å from its centre. Empty or shared site: B (1.6 Å from the guest). An atom of B (1.9 Å from the guest) lies off the sites, 1.51 Å from an atom of B. An atom of B (1.9 Å from the guest) lies off the sites, 1.51 Å from an atom of B.", "guest's nearest atoms' distances, Å": {"B": [1.9, 1.9, 2.07, 2.07]}, "guest's moment, μB": 0.0, "relaxation volume, Å³": 27.5, "atoms around the guest (x y z from it, Å)": "B 0.75 1.75 0.00; B -0.76 1.74 0.00; B 1.70 -1.18 0.00; B -1.71 -1.18 0.00; Hf 1.69 0.69 1.83; Hf 1.69 0.69 -1.83; Hf -1.70 0.69 1.83; Hf -1.70 0.69 -1.83; Hf 0.00 -2.03 1.76; Hf 0.00 -2.03 -1.76; B 3.20 -0.20 0.00; B -3.21 -0.20 0.00; B 1.90 2.73 0.00; B -1.90 2.73 0.00; B 1.60 -2.93 0.00; B -1.61 -2.92 0.00; B -0.01 -0.19 3.48; B -0.01 -0.19 -3.48"}, "the highest saddle, in r²SCAN": {"on a hop in which": "the guest moves 1.18 Å", "guest's nearest atoms' distances, Å": {"B": [1.91, 2.02, 2.31, 2.31, 2.43], "Hf": [1.94, 2.3]}, "guest's Bader charge, e": 0.4, "guest's Bader volume, Å³": 9.0, "guest's moment, μB": 0.0, "relaxation volume, Å³": 20.7, "atoms around the guest (x y z from it, Å)": "B -0.45 0.83 -1.66; Hf -0.50 -1.74 0.70; B 1.36 -0.21 -1.48; Hf 1.36 1.79 0.50; B -0.37 0.68 2.17; B -1.89 -0.21 -1.31; B 1.18 -0.24 2.11; Hf -1.96 1.65 0.47; B 1.19 -2.04 -1.26; B -0.36 2.53 -1.34; B -1.93 -0.28 2.22; Hf 2.74 -1.13 0.44; B -1.93 -2.09 -1.29; B 2.84 0.70 -1.34; Hf -0.34 -1.13 -3.04; B -0.36 -3.01 -1.33; B 1.22 -2.13 2.28; B -0.35 2.51 2.22"}, "path": {"about": "Energies here are r²SCAN's with the quicker settings, over form A, which is the lowest with the final ones. These hops can be repeated without end, and each round advances the guest by 1.57 Å along [1 0 0] on average.", "forms": {"A": {"energy, eV": 0.0, "form": "The guest is on a site of B, 0.19 Å from its centre. Empty or shared site: B (1.6 Å from the guest). An atom of B (1.9 Å from the guest) lies off the sites, 1.51 Å from an atom of B. An atom of B (1.9 Å from the guest) lies off the sites, 1.51 Å from an atom of B."}, "B": {"energy, eV": 0.93, "form": "The guest lies off the sites, 1.18 Å from the nearest. Empty or shared site: Hf (1.2 Å from the guest). An atom of Hf lies off the sites, 1.92 Å from the guest."}, "C": {"energy, eV": 0.95, "form": "The guest lies off the sites, 1.26 Å from the nearest."}}, "hops": [{"from": "B", "to": "C", "in which": "the guest moves 1.18 Å", "top, eV": 1.5}, {"from": "C", "to": "B", "in which": "the guest moves 1.18 Å", "top, eV": 1.5}]}, "run_times": ["r²SCAN relaxation of the perfect supercell, in our DFT code (192 atoms): 156 s on 16 vCPUs (AMD EPYC).", "r²SCAN single points at the full cutoff, on the fine mesh with a search for lower electronic states, and on the coarse mesh, in our DFT code (192 atoms): 618 s on 32 vCPUs (AMD EPYC).", "single points in PBEsol, RPBE, optB86b-vdW, in our DFT code (192 atoms): 311 s on 8 vCPUs (AMD EPYC).", "relaxations of a reference crystal or molecule in each functional, in our DFT code, 8 runs (1 to 36 atoms): 5 to 49 s each on 8 vCPUs (AMD EPYC).", "a search for forms and paths with the learned potential PET-OMat-S 1.0, which only proposes structures (193 atoms): 2,161 s on 8 vCPUs (AMD EPYC).", "a stretch of the search for the lowest path, which is many r²SCAN relaxations and elastic bands, in our DFT code (193 atoms): 1,268 s on one H100.", "r²SCAN single points at the full cutoff, on the fine mesh with a search for lower electronic states, and on the coarse mesh, in our DFT code, 4 runs (193 atoms): 41 to 49 s each on one H100.", "single points in PBEsol, RPBE, optB86b-vdW, in our DFT code (193 atoms): 60 s on one H100."]}